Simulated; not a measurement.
{"formula": "KNaCmTaO5", "space_group": "P4/nmm", "property": "magnetic ground state among collinear orders", "method": {"name": "r²SCAN", "program": "dft", "known_error": "On compounds of Ce, Yb and the actinides in our tests, it told rightly whether a magnet has a net moment or is an antiferromagnet in 29 of 41, and gave moments to 30 of 43 that have no magnetic order."}, "notes": ["The moments are spins alone, and a site's is that within a sphere whose radius is about 0.4 of its atom's shortest bond.", "The values with spin–orbit coupling rest on a further run, with no atom moved and the spins started along c. All the others leave it out.", "Nearly all the compounds of Cm from which the hull is built are copies of like elements' compounds, so a missing competing phase is likelier than usual.", "In a wide-gap oxide of Ti, V, Nb, Ta, Mo or W, the gap in r²SCAN is typically 0 to 15% below the measured edge of absorption, by our tests.", "With spin–orbit coupling a gap in r²SCAN is usually too narrow, so it needn't be nearer the real one than the gap without."], "caution": "Some of these results are doubtful; see the notes after them.", "structure": {"origin_choice": 2, "cell": {"a": 5.725, "c": 8.227}, "sites": [["K", "2a", 0.75, 0.25, 0], ["Na", "2c", 0.25, 0.25, 0.2418], ["Cm", "2b", 0.75, 0.25, 0.5], ["Ta", "2c", 0.25, 0.25, 0.7423], ["O", "2c", 0.25, 0.25, 0.966], ["O", "8j", 0.0195, 0.0195, 0.6716]], "relaxed_in": "r²SCAN", "starting_structure": "a guess, made by putting other elements into another crystal's structure, with its cell estimated from like compounds, by learned potentials and a fit to DFT's volumes"}, "values": {"magnetic_order": "antiferromagnetic", "kind_of_order_is_decided_in_this_method": true, "net_moment_μB_per_formula_unit": 0.0, "site_moments_μB": {"Cm": [6.52, -6.52]}, "with_spin_orbit": {"sizes_of_spin_moments_μB": {"Cm": 6.34}}, "without_it_on_the_same_k_points": {"sizes_of_spin_moments_μB": {"Cm": 6.52}}, "list_of_orders": [{"order": "the ground state's order (spins opposed in all of the Cm–Cm pairs at 4.05 Å, none at 5.73 Å and none at 8.23 Å)", "energy_meV_per_magnetic_atom": -3.2}, {"order": "spins opposed in all of the Cm–Cm pairs at 4.05 Å, none at 5.73 Å and all at 8.23 Å", "energy_meV_per_magnetic_atom": -3.2}, {"order": "spins opposed in half of the Cm–Cm pairs at 4.05 Å, all at 5.73 Å and all at 8.23 Å", "energy_meV_per_magnetic_atom": -2.4}, {"order": "spins opposed in half of the Cm–Cm pairs at 4.05 Å, all at 5.73 Å and none at 8.23 Å", "energy_meV_per_magnetic_atom": -2.3}, {"order": "parallel spins", "energy_meV_per_magnetic_atom": 0}]}, "ground_state": {"method": "r²SCAN", "program": "dft", "energy_above_hull_meV_per_atom": 0}, "notes_on_the_results": {"notes": ["By their coarse meshes of k-points, the list's energies can be several meV off.", "Spins are opposed in all of the Cm–Cm pairs at 4.05 Å and in none at 5.73 Å. The spins form alternating (100) layers, 2.9 Å apart.", "This is the lowest state found from eight collinear starts. The list's distances and energies, per Cm, are from rougher runs with fewer k-points, on the structure relaxed from parallel spins. With the full k-points, and relaxed only where that promised a gain, this state lies 3.2 meV per Cm below parallel spins. Relaxing this order promised next to no gain, so its structure is the one to which the parallel start relaxed. The list leaves out further states, from −2.0 up."]}}